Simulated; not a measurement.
{"property": "segregation of a dopant, solute or vacancy to a planar fault", "host": "GaAs", "host_structure": "zinc-blende", "fault": "intrinsic stacking fault on (1 1 1)", "guest": "interstitial Cu, at a charge of +1", "series": ["Interstitials at the intrinsic stacking fault on (1 1 1) in zinc-blende GaAs"], "definition": "A segregation energy is that of the cell with the guest at a site, less that with it at the reference, 11.9 Å from the fault's middle. A negative one means that the fault binds the guest. The cell has a uniform background of opposite charge, and no free carriers. The record is for this charge alone, which needn't be the stable one. The fault is polar: in r²SCAN an electron's potential energy steps by +0.002 eV across it, as the height rises towards the cation face. So a positive guest lies 0.002 eV higher anywhere below the fault, until free carriers screen the step. Its energies are shifted to count from the crystal on the other side, with the repeated cell's own field taken out. Every method takes r²SCAN's step, so they agree more than they otherwise would. ", "method": "r²SCAN in VASP 6.6.1, with plane waves and PAW, in a fixed periodic cell of 192 sites, in which the faults lie 26 Å apart and the guest 13.9 Å from its images. The learned potential PET-MAD, which knows no charge, relaxed 28 starts, in the empty spheres and bonds near the fault and far from it. r²SCAN relaxed every atom from 20 starts, among them the potential's lowest forms, shaken and without symmetry. It took the PAW files As, Ga and Cu, and our own optimiser moved the atoms. Any Bader charges are critic2's, on VASP's grid, and any moments are within the PAW spheres. The plane waves had a cutoff of 370 eV, with Gaussian smearing of 0.01 eV, and energies are taken to zero width. The k-mesh was 2×2×1, shifted off Γ. Each final structure was run with and without spin, unless it had closed shells and a gap of over 0.4 eV, and the lower state kept. HSE06 and PBEsol repeated the main sites as single points on r²SCAN's structures, at 370 and 370 eV. The structures were scaled by 1.002 for PBEsol, which brings the pure host to that functional's own volume. HSE06 began from r²SCAN's spin, at the one k-point (¼, ¼, ¼) and with a coarser grid for the orbitals, and its energies add r²SCAN's change from those to its own mesh and grid. There is no spin–orbit coupling, and no vibration or temperature. Neighbours are listed out to 3.00 Å, or to 1.22 times the nearest one's distance if that is more. The clean fault's and the perfect crystal's values are from smaller cells, with their own meshes and cutoffs. VASP's warning BRMIX is harmless where it comes from starting a charged cell with neutral atoms' densities.", "known_errors": "No segregation energy has been checked against a measurement. Wider or longer cells moved ten guests' energies by 0.003 eV (3%) on average, and at most by 0.019. A search with about three times the starts, and harder shakes, changed one of 32 cases drawn at random by over 0.01 eV: an interstitial H, by 0.08. None of those guests had a lone pair. Any checks and tests that are quoted were made in another program, our DFT code, on like cells. On 33 cases in semiconductors, the two programs' segregation energies differed on average by 0.005 eV (2%) in r²SCAN and 0.004 (2%) in HSE06, and at most by 0.04 of 1.5 eV.", "segregation_energy_on_the_lowest_site_found_in_the_fault's_own_layers_eV": {"r2SCAN": -0.089, "HSE06": 0.007, "PBEsol": -0.036}, "agreement": "A method is within 0.01 of zero, so the sign is unsure. They span 0.096, or 218% of their mean size.", "sites": [{"height_ang": -0.1, "segregation_energy_eV": {"r2SCAN": -0.089, "HSE06": 0.007, "PBEsol": -0.036}, "r2SCAN": {"neighbours_ang": "2 As at 2.411, 1 As at 2.416, 3 Ga at 2.495", "bader_charge_e": 0.2, "gap_on_a_mesh_that_misses_the_band_edges_eV": 1.56}}, {"height_ang": 1.66, "segregation_energy_eV": {"r2SCAN": -0.01}, "r2SCAN": {"neighbours_ang": "1 As at 2.380, 2 As at 2.425, 1 Ga at 2.427, 2 Ga at 2.489", "bader_charge_e": 0.2, "gap_on_a_mesh_that_misses_the_band_edges_eV": 1.58}}, {"height_ang": 3.11, "segregation_energy_eV": {"r2SCAN": -0.045}, "r2SCAN": {"neighbours_ang": "1 As at 2.394, 1 As at 2.409, 1 As at 2.416, 1 Ga at 2.495, 1 Ga at 2.502, 1 Ga at 2.522", "bader_charge_e": 0.2, "gap_on_a_mesh_that_misses_the_band_edges_eV": 1.55}}, {"height_ang": -3.47, "segregation_energy_eV": {"r2SCAN": -0.014}, "r2SCAN": {"neighbours_ang": "3 As at 2.409, 3 Ga at 2.505", "bader_charge_e": 0.2, "gap_on_a_mesh_that_misses_the_band_edges_eV": 1.57}}, {"height_ang": -4.54, "segregation_energy_eV": {"r2SCAN": -0.015}, "r2SCAN": {"neighbours_ang": "1 As at 2.492, 2 As at 2.504, 1 As at 2.513, 2 Ga at 2.866, 1 Ga at 2.878, 1 Ga at 2.892, 2 Ga at 2.902", "bader_charge_e": 0.3, "gap_on_a_mesh_that_misses_the_band_edges_eV": 1.52}}, {"height_ang": 4.55, "segregation_energy_eV": {"r2SCAN": 0.203}, "r2SCAN": {"neighbours_ang": "1 Ga at 2.519, 1 Ga at 2.534, 1 Ga at 2.541, 1 Ga at 2.625, 2 As at 2.774, 1 As at 2.796, 1 As at 2.898, 2 As at 2.921", "bader_charge_e": 0.3, "gap_on_a_mesh_that_misses_the_band_edges_eV": 1.48}}, {"height_ang": -4.83, "segregation_energy_eV": {"r2SCAN": -0.006}, "r2SCAN": {"neighbours_ang": "2 As at 2.404, 1 As at 2.408, 3 Ga at 2.525", "bader_charge_e": 0.2, "gap_on_a_mesh_that_misses_the_band_edges_eV": 1.64}}, {"height_ang": -11.09, "segregation_energy_eV": {"r2SCAN": 0.002}, "r2SCAN": {"neighbours_ang": "2 As at 2.490, 1 As at 2.506, 1 As at 2.531, 1 Ga at 2.841, 2 Ga at 2.866, 2 Ga at 2.900, 1 Ga at 2.924", "bader_charge_e": 0.3, "gap_on_a_mesh_that_misses_the_band_edges_eV": 1.47}}, {"height_ang": -11.38, "segregation_energy_eV": {"r2SCAN": 0.01}, "r2SCAN": {"neighbours_ang": "3 As at 2.406, 3 Ga at 2.523", "bader_charge_e": 0.2, "gap_on_a_mesh_that_misses_the_band_edges_eV": 1.58}}, {"height_ang": 11.86, "role": "the reference", "stands_at_eV": 0.0, "r2SCAN": {"neighbours_ang": "1 As at 2.489, 1 As at 2.503, 1 As at 2.508, 1 As at 2.517, 1 Ga at 2.858, 1 Ga at 2.867, 1 Ga at 2.878, 1 Ga at 2.887, 1 Ga at 2.900, 1 Ga at 2.906", "bader_charge_e": 0.3, "gap_on_a_mesh_that_misses_the_band_edges_eV": 1.48}}], "clean_fault_r2SCAN": {"energy_mJ_per_m2": 51.6, "expansion_along_the_normal_ang": 0.034, "volume_for_each_site_ang3": 22.84}, "perfect_crystal_r2SCAN": {"space_group": "F-43m (216)", "unstrained_cell_to_which_the_indices_refer": {"a_ang": 5.672, "b_ang": 5.672, "c_ang": 5.672, "alpha": 90.0, "beta": 90.0, "gamma": 90.0}, "bulk_modulus_at_fixed_shape_and_sites_GPa": 74, "unstrained_gap_on_its_own_denser_mesh_eV": 0.98}, "structures_r2SCAN": {"about": "The atoms are those nearest the guest, in Å from it, with z along the fault's normal.", "cell_ang": [[12.032, -6.947, 0.0], [0.0, 13.893, 0.0], [0.0, 0.0, 26.231]], "at_a_height_of_-0.1_ang": ["Cu 0.000 0.000 0.000", "As 2.064 1.193 -0.342", "As -0.004 -2.389 -0.341", "As -2.072 1.194 -0.341", "Ga 2.105 -1.219 0.548", "Ga -0.005 2.434 0.548", "Ga -2.110 -1.216 0.548", "Ga 2.012 1.164 -2.822", "Ga -0.004 -2.327 -2.821", "Ga -2.018 1.163 -2.821", "As 2.015 -1.165 3.000", "As -0.004 2.330 3.000", "As -2.021 -1.165 3.000", "As 2.001 -1.158 -3.617", "As -0.004 2.315 -3.617", "As -2.010 -1.159 -3.617", "Ga 2.001 1.157 3.813", "Ga -0.003 -2.316 3.812", "Ga -2.009 1.158 3.812"], "at_the_reference": ["Cu 0.000 0.000 0.000", "As 0.006 0.014 -2.489", "As -2.040 -1.167 0.862", "As 2.047 -1.166 0.860", "As 0.006 2.366 0.858", "Ga -2.031 -1.163 -1.640", "Ga 2.043 -1.162 -1.641", "Ga 0.007 2.365 -1.641", "Ga 0.005 -2.337 1.695", "Ga -2.030 1.187 1.696", "Ga 2.041 1.188 1.694"]}, "run_times": ["r²SCAN relaxation of the perfect crystal, in VASP (2 atoms): 119 s on 16 vCPUs (AMD EPYC).", "r²SCAN relaxation of a fault, with single points of it and of the perfect crystal, in VASP, 2 runs (16 to 28 atoms): 490 to 1,175 s each on 32 vCPUs (AMD EPYC).", "a search of a guest's sites and forms on the learned potential PET-MAD (192 atoms): 250 s on 16 vCPUs (AMD EPYC).", "r²SCAN runs of the wide cell without a guest, in VASP, 2 runs (192 atoms): 814 to 1,644 s each on 32 vCPUs (AMD EPYC).", "r²SCAN relaxation and single point of a guest at one site, in VASP, 20 runs (193 atoms): 2,742 to 14,394 s each on 32 vCPUs (AMD EPYC, Intel Xeon).", "HSE06 single points on r²SCAN's structures, in VASP, 2 runs (193 atoms): 2,713 to 3,673 s each on 32 vCPUs (AMD EPYC).", "PBEsol search for the perfect crystal's volume, in VASP (2 atoms): 22 s on 16 vCPUs (Intel Xeon).", "PBEsol single points on r²SCAN's structures, in VASP, 2 runs (193 atoms): 369 to 373 s each on 32 vCPUs (AMD EPYC)."]}